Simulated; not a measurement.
{"series": "Wet etching by water, helped by ethylenediamine, with 3 further water molecules: Si–H, with SiH₃ or OSiH₃ on the centre", "what_changes": "the number of OSiH₃ groups on the centre", "about": "These values are gathered from the members' own records, and the series may have further members that aren't given here. A pair of members is compared in the methods that have both. The methods disagree on it if two put it in opposite orders, each by more than any stated margin, and it's otherwise too close to tell if one is within that margin. Signs are counted likewise. A percentage is null where the mean size is within the margin. Agreement between methods doesn't show that they're right.", "quantities": [{"quantity": "the free-energy barrier at 25 °C, in kJ/mol, as the largest rise from the separate reactants, their complex or an intermediate", "methods_and_checks": ["Each cluster is a free molecule, whose name gives the bond that breaks after a dash, or as atoms 1 and 2 of its SMILES, and one step's rate isn't a film's etch rate. The functionals' values are def2-TZVPD single points by PySCF 2.15.1, in SMD water unless another continuum is named, on B3LYP-D4's structures, which a learned potential proposed, and with B3LYP-D4's vibrations. Any CCSD(T) is Psi4 1.11's DLPNO, with MP2's correction to the basis limit and ωB97M-V's solvation. The separate reactants are the cluster alone, and the etchant with its waters, each at 1 mol/L but for water, which is pure. Every method's barrier is along the path whose top is the lowest found by ωB97M-V, though it may start from a minimum beside that path, and every method's highest free energy is on that same path, which needn't be the lowest by the other methods. These calculations missed their check against measurements. ωB97M-V's barriers are 13 kJ/mol (17%) off on average for molecules in water, and order 49 of 53 clearly different pairs rightly, but its differences are about as far off as the measured ones are large. Against films' etch rates it's 27 kJ/mol (30%) off for Si, Ge and their compounds, and 44 (54%) too low for metals' oxides. It orders only 24 of 35 clear pairs of films rightly, and wrongly makes nitride faster than silica in dilute HF, and Ge slower than Si in H₂O₂.", "Water's own path also runs in such a bath, so a barrier above water's doesn't mean that this etchant slows the step."], "members": [{"member": "Si(SiH₃)₃–H", "note": "Associative.", "ωB97M-V": 90.5, "PBE0-D3(BJ)": 83.2, "r²SCAN-D4": 77.2, "LC-ωPBE-D3(BJ)": 88.8, "ωB97M-V in C-PCM": 91.3}, {"member": "Si(OSiH₃)₃–H", "note": "Associative.", "ωB97M-V": 62.2, "PBE0-D3(BJ)": 58.8, "r²SCAN-D4": 53.6, "LC-ωPBE-D3(BJ)": 59.8, "ωB97M-V in C-PCM": 59.4}], "agreement": {"margin": 4.0, "all methods": {"on_each_member's_sign": {"agree": 2, "disagree": 0}, "on_each_pair's_order": {"agree": 1, "disagree": 0}}, "PBE0-D3(BJ) against ωB97M-V": {"on_each_member's_sign": {"agree": 2, "disagree": 0}, "on_each_pair's_order": {"agree": 1, "disagree": 0}, "mean_difference": -5.35, "mean_absolute_difference_as_percent_of_the_mean_size": 7.0, "mean_absolute_difference_in_changes_between_members_as_percent_of_their_mean_size": 13.8}, "r²SCAN-D4 against ωB97M-V": {"on_each_member's_sign": {"agree": 2, "disagree": 0}, "on_each_pair's_order": {"agree": 1, "disagree": 0}, "mean_difference": -10.9, "mean_absolute_difference_as_percent_of_the_mean_size": 14.3, "mean_absolute_difference_in_changes_between_members_as_percent_of_their_mean_size": 16.6}, "LC-ωPBE-D3(BJ) against ωB97M-V": {"on_each_member's_sign": {"agree": 2, "disagree": 0}, "on_each_pair's_order": {"agree": 1, "disagree": 0}, "mean_difference": -2.05, "mean_absolute_difference_as_percent_of_the_mean_size": 2.7, "mean_absolute_difference_in_changes_between_members_as_percent_of_their_mean_size": 2.5}, "ωB97M-V in C-PCM against ωB97M-V": {"on_each_member's_sign": {"agree": 2, "disagree": 0}, "on_each_pair's_order": {"agree": 1, "disagree": 0}, "mean_difference": -1.0, "mean_absolute_difference_as_percent_of_the_mean_size": 2.4, "mean_absolute_difference_in_changes_between_members_as_percent_of_their_mean_size": 12.7}}}, {"quantity": "the path's highest free energy above the separate reactants at 25 °C, in kJ/mol", "methods_and_checks": ["Each cluster is a free molecule, whose name gives the bond that breaks after a dash, or as atoms 1 and 2 of its SMILES, and one step's rate isn't a film's etch rate. The functionals' values are def2-TZVPD single points by PySCF 2.15.1, in SMD water unless another continuum is named, on B3LYP-D4's structures, which a learned potential proposed, and with B3LYP-D4's vibrations. Any CCSD(T) is Psi4 1.11's DLPNO, with MP2's correction to the basis limit and ωB97M-V's solvation. The separate reactants are the cluster alone, and the etchant with its waters, each at 1 mol/L but for water, which is pure. Every method's barrier is along the path whose top is the lowest found by ωB97M-V, though it may start from a minimum beside that path, and every method's highest free energy is on that same path, which needn't be the lowest by the other methods. These calculations missed their check against measurements. ωB97M-V's barriers are 13 kJ/mol (17%) off on average for molecules in water, and order 49 of 53 clearly different pairs rightly, but its differences are about as far off as the measured ones are large. Against films' etch rates it's 27 kJ/mol (30%) off for Si, Ge and their compounds, and 44 (54%) too low for metals' oxides. It orders only 24 of 35 clear pairs of films rightly, and wrongly makes nitride faster than silica in dilute HF, and Ge slower than Si in H₂O₂.", "Water's own path also runs in such a bath, so a barrier above water's doesn't mean that this etchant slows the step."], "members": [{"member": "Si(SiH₃)₃–H", "ωB97M-V": 90.5, "PBE0-D3(BJ)": 83.2, "r²SCAN-D4": 77.2, "LC-ωPBE-D3(BJ)": 88.8, "ωB97M-V in C-PCM": 91.3}, {"member": "Si(OSiH₃)₃–H", "ωB97M-V": 62.2, "PBE0-D3(BJ)": 58.8, "r²SCAN-D4": 53.6, "LC-ωPBE-D3(BJ)": 59.8, "ωB97M-V in C-PCM": 59.4}], "agreement": {"margin": 4.0, "all methods": {"on_each_member's_sign": {"agree": 2, "disagree": 0}, "on_each_pair's_order": {"agree": 1, "disagree": 0}}, "PBE0-D3(BJ) against ωB97M-V": {"on_each_member's_sign": {"agree": 2, "disagree": 0}, "on_each_pair's_order": {"agree": 1, "disagree": 0}, "mean_difference": -5.35, "mean_absolute_difference_as_percent_of_the_mean_size": 7.0, "mean_absolute_difference_in_changes_between_members_as_percent_of_their_mean_size": 13.8}, "r²SCAN-D4 against ωB97M-V": {"on_each_member's_sign": {"agree": 2, "disagree": 0}, "on_each_pair's_order": {"agree": 1, "disagree": 0}, "mean_difference": -10.9, "mean_absolute_difference_as_percent_of_the_mean_size": 14.3, "mean_absolute_difference_in_changes_between_members_as_percent_of_their_mean_size": 16.6}, "LC-ωPBE-D3(BJ) against ωB97M-V": {"on_each_member's_sign": {"agree": 2, "disagree": 0}, "on_each_pair's_order": {"agree": 1, "disagree": 0}, "mean_difference": -2.05, "mean_absolute_difference_as_percent_of_the_mean_size": 2.7, "mean_absolute_difference_in_changes_between_members_as_percent_of_their_mean_size": 2.5}, "ωB97M-V in C-PCM against ωB97M-V": {"on_each_member's_sign": {"agree": 2, "disagree": 0}, "on_each_pair's_order": {"agree": 1, "disagree": 0}, "mean_difference": -1.0, "mean_absolute_difference_as_percent_of_the_mean_size": 2.4, "mean_absolute_difference_in_changes_between_members_as_percent_of_their_mean_size": 12.7}}}]}